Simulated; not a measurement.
{"series": "Selective deposition: each precursor on a layer of toluidine [p-toluidine] on bare W(110)", "what_changes": "the precursor", "about": "These values are gathered from the members' own records, and the series may have further members that aren't given here. A pair of members is compared in the methods that have both. The methods disagree on it if two put it in opposite orders, each by more than any stated margin, and it's otherwise too close to tell if one is within that margin. Signs are counted likewise. A percentage is null where the mean size is within the margin. Agreement between methods doesn't show that they're right.", "quantities": [{"quantity": "the whole precursor's adsorption energy on the full layer, in eV", "methods_and_checks": ["Plane-wave PAW DFT on slabs in the DFT code. Learned potentials proposed the structures, r²SCAN+rVV10 converged them, and any other method is a single point on those. Energies have no zero-point terms. Each member has the fastest of its searched reactions, by transition-state theory at 250 °C and 10 Pa, so the sort can change along the series. A product can fall back until its by-product leaves, or until a further step uses it up, which is assumed to take a second. An H atom that splits off an arriving molecule on a metal is assumed not to return. The layer is one packing in a small periodic cell, on an ideal slab, and a missing molecule repeats in every cell. A real layer has a range of gaps, and boundaries and dirt, and can spread aside to make room. A co-reactant can also change it, as by hydrolysing a silane's remaining ligands. So these numbers don't say whether a real film grows. No barrier in a layer has been checked against a measurement. Forty cases on layers were searched again, from another seed and with twice the effort. In r²SCAN+rVV10, 76 bound states moved by 0.06 eV on average (5% of the binding), and three were lower by 0.2 to 0.9 eV. 126 reactions' tops moved by 0.15 eV (13% of their mean distance from the gas's level): 12 were lower by 0.2 to 1.3 eV, and 14 higher by 0.2 to 1.0. So the fastest rate at 250 °C moved over a hundredfold on 17 of 75 faces. Both searches share their potentials and their rules for sites, and can miss the same path. These are calculated steps on ideal slabs, and no forecast of whether or where a film grows, even where the methods agree. A rule that we built on such steps called 22 of 50 published cases of selective deposition rightly (44%), where always saying “no selectivity” gets 25."], "members": [{"member": "Hf(NMe₂)₄ [tetrakis(dimethylamido)hafnium]", "r²SCAN+rVV10": -0.98, "rev-vdW-DF2": -0.83, "optB88-vdW": -1.12}, {"member": "HfCl₄ [hafnium tetrachloride]", "r²SCAN+rVV10": -1.4, "rev-vdW-DF2": -1.16, "optB88-vdW": -1.32}]}, {"quantity": "the energy of the fastest reaction's top on the full layer, from the reactants, in eV", "methods_and_checks": ["Plane-wave PAW DFT on slabs in the DFT code. Learned potentials proposed the structures, r²SCAN+rVV10 converged them, and any other method is a single point on those. Energies have no zero-point terms. Each member has the fastest of its searched reactions, by transition-state theory at 250 °C and 10 Pa, so the sort can change along the series. A product can fall back until its by-product leaves, or until a further step uses it up, which is assumed to take a second. An H atom that splits off an arriving molecule on a metal is assumed not to return. The layer is one packing in a small periodic cell, on an ideal slab, and a missing molecule repeats in every cell. A real layer has a range of gaps, and boundaries and dirt, and can spread aside to make room. A co-reactant can also change it, as by hydrolysing a silane's remaining ligands. So these numbers don't say whether a real film grows. No barrier in a layer has been checked against a measurement. Forty cases on layers were searched again, from another seed and with twice the effort. In r²SCAN+rVV10, 76 bound states moved by 0.06 eV on average (5% of the binding), and three were lower by 0.2 to 0.9 eV. 126 reactions' tops moved by 0.15 eV (13% of their mean distance from the gas's level): 12 were lower by 0.2 to 1.3 eV, and 14 higher by 0.2 to 1.0. So the fastest rate at 250 °C moved over a hundredfold on 17 of 75 faces. Both searches share their potentials and their rules for sites, and can miss the same path. These are calculated steps on ideal slabs, and no forecast of whether or where a film grows, even where the methods agree. A rule that we built on such steps called 22 of 50 published cases of selective deposition rightly (44%), where always saying “no selectivity” gets 25."], "members": [{"member": "Hf(NMe₂)₄ [tetrakis(dimethylamido)hafnium]", "note": "[C₇H₇N]H* + Hf(NMe₂)₄ → [C₇H₇N]Hf(NMe₂)₃* + HNMe₂, where the inhibitor's group is in square brackets.", "r²SCAN+rVV10": -0.31, "rev-vdW-DF2": -0.14, "optB88-vdW": -0.39}, {"member": "HfCl₄ [hafnium tetrachloride]", "note": "[C₇H₇N]H* + HfCl₄ → [C₇H₇N]HfCl₃* + HCl, where the inhibitor's group is in square brackets.", "r²SCAN+rVV10": 0.47, "rev-vdW-DF2": 0.55, "optB88-vdW": 0.43}]}, {"quantity": "the whole precursor's adsorption energy on the layer with one molecule missing, in eV", "methods_and_checks": ["Plane-wave PAW DFT on slabs in the DFT code. Learned potentials proposed the structures, r²SCAN+rVV10 converged them, and any other method is a single point on those. Energies have no zero-point terms. Each member has the fastest of its searched reactions, by transition-state theory at 250 °C and 10 Pa, so the sort can change along the series. A product can fall back until its by-product leaves, or until a further step uses it up, which is assumed to take a second. An H atom that splits off an arriving molecule on a metal is assumed not to return. The layer is one packing in a small periodic cell, on an ideal slab, and a missing molecule repeats in every cell. A real layer has a range of gaps, and boundaries and dirt, and can spread aside to make room. A co-reactant can also change it, as by hydrolysing a silane's remaining ligands. So these numbers don't say whether a real film grows. No barrier in a layer has been checked against a measurement. Forty cases on layers were searched again, from another seed and with twice the effort. In r²SCAN+rVV10, 76 bound states moved by 0.06 eV on average (5% of the binding), and three were lower by 0.2 to 0.9 eV. 126 reactions' tops moved by 0.15 eV (13% of their mean distance from the gas's level): 12 were lower by 0.2 to 1.3 eV, and 14 higher by 0.2 to 1.0. So the fastest rate at 250 °C moved over a hundredfold on 17 of 75 faces. Both searches share their potentials and their rules for sites, and can miss the same path. These are calculated steps on ideal slabs, and no forecast of whether or where a film grows, even where the methods agree. A rule that we built on such steps called 22 of 50 published cases of selective deposition rightly (44%), where always saying “no selectivity” gets 25."], "members": [{"member": "Hf(NMe₂)₄ [tetrakis(dimethylamido)hafnium]", "r²SCAN+rVV10": -1.16, "rev-vdW-DF2": -0.74, "optB88-vdW": -0.86}, {"member": "HfCl₄ [hafnium tetrachloride]", "r²SCAN+rVV10": -3.63, "rev-vdW-DF2": -3.23, "optB88-vdW": -3.23}]}, {"quantity": "the energy of the fastest reaction's top on the layer with one molecule missing, from the reactants, in eV", "methods_and_checks": ["Plane-wave PAW DFT on slabs in the DFT code. Learned potentials proposed the structures, r²SCAN+rVV10 converged them, and any other method is a single point on those. Energies have no zero-point terms. Each member has the fastest of its searched reactions, by transition-state theory at 250 °C and 10 Pa, so the sort can change along the series. A product can fall back until its by-product leaves, or until a further step uses it up, which is assumed to take a second. An H atom that splits off an arriving molecule on a metal is assumed not to return. The layer is one packing in a small periodic cell, on an ideal slab, and a missing molecule repeats in every cell. A real layer has a range of gaps, and boundaries and dirt, and can spread aside to make room. A co-reactant can also change it, as by hydrolysing a silane's remaining ligands. So these numbers don't say whether a real film grows. No barrier in a layer has been checked against a measurement. Forty cases on layers were searched again, from another seed and with twice the effort. In r²SCAN+rVV10, 76 bound states moved by 0.06 eV on average (5% of the binding), and three were lower by 0.2 to 0.9 eV. 126 reactions' tops moved by 0.15 eV (13% of their mean distance from the gas's level): 12 were lower by 0.2 to 1.3 eV, and 14 higher by 0.2 to 1.0. So the fastest rate at 250 °C moved over a hundredfold on 17 of 75 faces. Both searches share their potentials and their rules for sites, and can miss the same path. These are calculated steps on ideal slabs, and no forecast of whether or where a film grows, even where the methods agree. A rule that we built on such steps called 22 of 50 published cases of selective deposition rightly (44%), where always saying “no selectivity” gets 25."], "members": [{"member": "Hf(NMe₂)₄ [tetrakis(dimethylamido)hafnium]", "note": "Hf(NMe₂)₄ → C₈H₂₃HfN₄* + H*, by C–H scission.", "r²SCAN+rVV10": -0.8, "rev-vdW-DF2": -0.4, "optB88-vdW": -0.44}, {"member": "HfCl₄ [hafnium tetrachloride]", "note": "HfCl₄ → its products* (Hf–Cl parted). It's taken to have no barrier, which DFT didn't test."}]}]}